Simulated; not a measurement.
{"series": "Adsorption of the hydrides of group 15 on β-Si₃N₄(0001) with 6.0 F and 6.0 NH per nm²", "what_changes": "the element", "about": "These values are gathered from the members' own records, and the series may have further members that aren't given here. A pair of members is compared in the methods that have both. The methods disagree on it if two put it in opposite orders, each by more than any stated margin, and it's otherwise too close to tell if one is within that margin. Signs are counted likewise. A percentage is null where the mean size is within the margin. Agreement between methods doesn't show that they're right.", "quantities": [{"quantity": "adsorption energy, in eV", "methods_and_checks": ["Plane-wave PAW DFT, with one adsorbate in a periodic slab's cell. A learned potential proposed the poses, r²SCAN+rVV10 relaxed the best, and the other functionals took its lowest structure, which they relaxed again on metals and left as it was elsewhere, so another form may be lower in them. Each value is for the lowest structure found in which the adsorbate stays whole, counted from the clean slab and the free adsorbate, and is negative for binding. A member that reacted in every start, or in effect in its lowest structure, is missing. Reactions weren't searched for and no barrier was calculated, so a member with no remark on a lower product may be only metastable too. Members can also differ in their cell, as each one's coverage shows, and unlike surfaces in their slab's thickness and in how fully they're ended."], "members": [{"member": "NH3", "note": "0.7 per nm²; no bond to the surface; its class is unchecked against measurements", "r²SCAN+rVV10": -0.44, "rev-vdW-DF2": -0.39, "RPBE-D3": -0.41, "HSE06-D3": -0.42, "ωB97M-V": -0.44}, {"member": "PH3", "note": "0.7 per nm²; no bond to the surface; its class is unchecked against measurements", "r²SCAN+rVV10": -0.31, "rev-vdW-DF2": -0.28, "RPBE-D3": -0.27, "HSE06-D3": -0.36, "ωB97M-V": -0.32}, {"member": "AsH3", "note": "0.7 per nm²; no bond to the surface; its class is unchecked against measurements", "r²SCAN+rVV10": -0.28, "rev-vdW-DF2": -0.24, "RPBE-D3": -0.27, "HSE06-D3": -0.37, "ωB97M-V": -0.31}], "agreement": {"margin": 0.05, "all methods": {"on_each_member's_sign": {"agree": 3, "disagree": 0}, "on_each_pair's_order": {"agree": 1, "disagree": 0, "too_close_to_tell": 2}}, "rev-vdW-DF2 against r²SCAN+rVV10": {"on_each_member's_sign": {"agree": 3, "disagree": 0}, "on_each_pair's_order": {"agree": 2, "disagree": 0, "too_close_to_tell": 1}, "mean_difference": 0.04, "mean_absolute_difference_as_percent_of_the_mean_size": 11.7, "mean_absolute_difference_in_changes_between_members_as_percent_of_their_mean_size": 12.5}, "RPBE-D3 against r²SCAN+rVV10": {"on_each_member's_sign": {"agree": 3, "disagree": 0}, "on_each_pair's_order": {"agree": 2, "disagree": 0, "too_close_to_tell": 1}, "mean_difference": 0.0267, "mean_absolute_difference_as_percent_of_the_mean_size": 7.8, "mean_absolute_difference_in_changes_between_members_as_percent_of_their_mean_size": 18.7}, "HSE06-D3 against r²SCAN+rVV10": {"on_each_member's_sign": {"agree": 3, "disagree": 0}, "on_each_pair's_order": {"agree": 1, "disagree": 0, "too_close_to_tell": 2}, "mean_difference": -0.04, "mean_absolute_difference_as_percent_of_the_mean_size": 15.5, "mean_absolute_difference_in_changes_between_members_as_percent_of_their_mean_size": 68.8}, "ωB97M-V against r²SCAN+rVV10": {"on_each_member's_sign": {"agree": 3, "disagree": 0}, "on_each_pair's_order": {"agree": 2, "disagree": 0, "too_close_to_tell": 1}, "mean_difference": -0.0133, "mean_absolute_difference_as_percent_of_the_mean_size": 3.9, "mean_absolute_difference_in_changes_between_members_as_percent_of_their_mean_size": 18.7}}}]}